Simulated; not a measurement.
{"series": "Adsorption of AlCl3 on GaN(0001), beyond DFT", "what_changes": "how the surface is ended", "about": "These values are gathered from the members' own records, and the series may have further members that aren't given here. A pair of members is compared in the methods that have both. The methods disagree on it if two put it in opposite orders, each by more than any stated margin, and it's otherwise too close to tell if one is within that margin. Signs are counted likewise. A percentage is null where the mean size is within the margin. Agreement between methods doesn't show that they're right.", "quantities": [{"quantity": "adsorption energy, in eV", "methods_and_checks": ["Plane-wave PAW DFT, with one adsorbate in a periodic slab's cell. A learned potential proposed the poses, r²SCAN+rVV10 relaxed the best, and the other functionals took its lowest structure, which they relaxed again on metals and left as it was elsewhere, so another form may be lower in them. Each value is for the lowest structure found in which the adsorbate stays whole, counted from the clean slab and the free adsorbate, and is negative for binding. A member that reacted in every start, or in effect in its lowest structure, is missing. Reactions weren't searched for and no barrier was calculated, so a member with no remark on a lower product may be only metastable too. Members can also differ in their cell, as each one's coverage shows, and unlike surfaces in their slab's thickness and in how fully they're ended. The methods beyond DFT are single points on r²SCAN+rVV10's structures. The RPA takes the whole slab and PBEsol's orbitals, and rSE adds renormalised single excitations. A CCSD(T)-corrected value is RPA+rSE's on the slab, or failing that r²SCAN+rVV10's, plus CCSD(T)'s difference from it on a capped cluster."], "members": [{"member": "GaN(0001), with NH₂ on three in four of the top Ga atoms and NH₃ on the rest", "note": "1.0 per nm²; Al bonded to the surface's N at 1.96 Å, hydrogen-bonded; counted from the monomer, though its vapour can be largely dimers; in r²SCAN+rVV10 its class is unchecked against measurements; in RPA+rSE its class is unchecked against measurements", "RPA+rSE": -1.76, "RPA": -1.62, "r²SCAN+rVV10": -1.91, "rev-vdW-DF2": -1.65, "RPBE-D3": -1.72, "HSE06-D3": -2.04, "ωB97M-V": -1.88}, {"member": "GaN(0001), with OH on three in four of the top Ga atoms and H₂O on the rest", "note": "1.0 per nm²; Al bonded to the surface's O at 1.93 Å, hydrogen-bonded, with 1 O–H bond of the slab opened; counted from a metastable form of the clean slab; counted from the monomer, though its vapour can be largely dimers; in r²SCAN+rVV10 its class is unchecked against measurements; in RPA+rSE its class is unchecked against measurements", "RPA+rSE": -2.7, "RPA": -2.56, "r²SCAN+rVV10": -2.95, "rev-vdW-DF2": -2.54, "RPBE-D3": -2.22, "HSE06-D3": -3.05, "ωB97M-V": -2.93}], "agreement": {"margin": 0.05, "all methods": {"on_each_member's_sign": {"agree": 2, "disagree": 0}, "on_each_pair's_order": {"agree": 1, "disagree": 0}}, "RPA against RPA+rSE": {"on_each_member's_sign": {"agree": 2, "disagree": 0}, "on_each_pair's_order": {"agree": 1, "disagree": 0}, "mean_difference": 0.14, "mean_absolute_difference_as_percent_of_the_mean_size": 6.3, "mean_absolute_difference_in_changes_between_members_as_percent_of_their_mean_size": 0.0}, "r²SCAN+rVV10 against RPA+rSE": {"on_each_member's_sign": {"agree": 2, "disagree": 0}, "on_each_pair's_order": {"agree": 1, "disagree": 0}, "mean_difference": -0.2, "mean_absolute_difference_as_percent_of_the_mean_size": 9.0, "mean_absolute_difference_in_changes_between_members_as_percent_of_their_mean_size": 10.6}, "rev-vdW-DF2 against RPA+rSE": {"on_each_member's_sign": {"agree": 2, "disagree": 0}, "on_each_pair's_order": {"agree": 1, "disagree": 0}, "mean_difference": 0.135, "mean_absolute_difference_as_percent_of_the_mean_size": 6.1, "mean_absolute_difference_in_changes_between_members_as_percent_of_their_mean_size": 5.3}, "RPBE-D3 against RPA+rSE": {"on_each_member's_sign": {"agree": 2, "disagree": 0}, "on_each_pair's_order": {"agree": 1, "disagree": 0}, "mean_difference": 0.26, "mean_absolute_difference_as_percent_of_the_mean_size": 11.7, "mean_absolute_difference_in_changes_between_members_as_percent_of_their_mean_size": 46.8}, "HSE06-D3 against RPA+rSE": {"on_each_member's_sign": {"agree": 2, "disagree": 0}, "on_each_pair's_order": {"agree": 1, "disagree": 0}, "mean_difference": -0.315, "mean_absolute_difference_as_percent_of_the_mean_size": 14.1, "mean_absolute_difference_in_changes_between_members_as_percent_of_their_mean_size": 7.4}, "ωB97M-V against RPA+rSE": {"on_each_member's_sign": {"agree": 2, "disagree": 0}, "on_each_pair's_order": {"agree": 1, "disagree": 0}, "mean_difference": -0.175, "mean_absolute_difference_as_percent_of_the_mean_size": 7.8, "mean_absolute_difference_in_changes_between_members_as_percent_of_their_mean_size": 11.7}}}]}